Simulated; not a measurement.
{"formula": "ScAuP2", "space_group": "P4/nmm", "property": "Bader charges", "method": {"name": "r²SCAN, with Bader's analysis of the density", "program": "our DFT code", "known_error": "In our tests on over 100 crystals, our DFT code's and VASP's mean charges of an element differed by 0.01 e in the median, and by about 0.3 e at most, in perchlorates, where our DFT code's match a calculation with all the electrons."}, "notes": ["Sites are numbered by element in the order of the structure's list, and are given only where an element's atoms differ by 0.05 e or more.", "A Bader charge is not an oxidation state: in a salt it's usually smaller, and in an alloy it also counts how the atoms share the space.", "Our own script averages the atoms' charges, and gives any maximum of the density on a bond between two like atoms of a non-metal or metalloid to those atoms.", "Electrons between the atoms, as in an electride, count as an atom's unless the density has a maximum there.", "The values leave out spin–orbit coupling."], "structure": {"origin_choice": 2, "cell": {"a": 3.734, "c": 9.827}, "sites": [["Sc", "2c", 0.25, 0.25, 0.2843], ["Au", "2a", 0.75, 0.25, 0], ["P", "2b", 0.75, 0.25, 0.5], ["P", "2c", 0.25, 0.25, 0.7972]], "relaxed_in": "r²SCAN", "starting_structure": "a guess, made by putting other elements into a known structure and scaling its cell"}, "values": {"mean_charges_e": {"Sc": 1.68, "Au": -0.16, "P": -0.76}, "charges_of_unlike_sites_e": {"P1": -0.62, "P2": -0.9}, "mean_basin_volumes_Å3": {"Sc": 10.6, "Au": 17.7, "P": 20.1}}, "ground_state": {"method": "r²SCAN", "program": "our DFT code", "energy_above_hull_meV_per_atom": 311, "magnetic_order": "none"}, "notes_on_the_results": {"notes": ["The remaining notes are on the crystal's structure and ground state.", "The crystal's relaxation began in space group Cmme with 8 atoms in the primitive cell, and ended within 0.03 Å of the higher symmetry of space group P4/nmm."]}, "run_times": {"this_property": ["Our DFT code, r²SCAN single point with Bader charges (8 atoms, 845 k-points): 13 s on 4 vCPUs (AMD EPYC)."]}}